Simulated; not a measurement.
{"series": "Selective deposition: WCl₅ [tungsten pentachloride] on a layer of SiMe₃(NMe₂) [(dimethylamino)trimethylsilane] on each surface", "what_changes": "the surface", "about": "These values are gathered from the members' own records, and the series may have further members that aren't given here. A pair of members is compared in the methods that have both. The methods disagree on it if two put it in opposite orders, each by more than any stated margin, and it's otherwise too close to tell if one is within that margin. Signs are counted likewise. A percentage is null where the mean size is within the margin. Agreement between methods doesn't show that they're right.", "quantities": [{"quantity": "the whole precursor's adsorption energy on the full layer, in eV", "methods_and_checks": ["Plane-wave PAW DFT on slabs in the DFT code. Learned potentials proposed the structures, r²SCAN+rVV10 converged them, and any other method is a single point on those. Energies have no zero-point terms. Each member has the fastest of its searched reactions, by transition-state theory at 250 °C and 10 Pa, so the sort can change along the series. A product can fall back until its by-product leaves, or until a further step uses it up, which is assumed to take a second. An H atom that splits off an arriving molecule on a metal is assumed not to return. The layer is one packing in a small periodic cell, on an ideal slab, and a missing molecule repeats in every cell. A real layer has a range of gaps, and boundaries and dirt, and can spread aside to make room. A co-reactant can also change it, as by hydrolysing a silane's remaining ligands. So these numbers don't say whether a real film grows. No barrier in a layer has been checked against a measurement. Forty cases on layers were searched again, from another seed and with twice the effort. In r²SCAN+rVV10, 76 bound states moved by 0.06 eV on average (5% of the binding), and three were lower by 0.2 to 0.9 eV. 126 reactions' tops moved by 0.15 eV (13% of their mean distance from the gas's level): 12 were lower by 0.2 to 1.3 eV, and 14 higher by 0.2 to 1.0. So the fastest rate at 250 °C moved over a hundredfold on 17 of 75 faces. Both searches share their potentials and their rules for sites, and can miss the same path. These are calculated steps on ideal slabs, and no forecast of whether or where a film grows, even where the methods agree. A rule that we built on such steps called 22 of 50 published cases of selective deposition rightly (44%), where always saying “no selectivity” gets 25."], "members": [{"member": "amorphous Al₂O₃ with 7.2 OH per nm²", "r²SCAN+rVV10": -0.68, "rev-vdW-DF2": -0.57, "optB88-vdW": -0.88, "HSE06-D3(BJ)": -0.87}, {"member": "amorphous SiO₂ with 4.1 OH per nm²", "r²SCAN+rVV10": -0.57, "rev-vdW-DF2": -0.45, "optB88-vdW": -0.73, "HSE06-D3(BJ)": -0.72}]}, {"quantity": "the energy of the fastest reaction's top on the full layer, from the reactants, in eV", "methods_and_checks": ["Plane-wave PAW DFT on slabs in the DFT code. Learned potentials proposed the structures, r²SCAN+rVV10 converged them, and any other method is a single point on those. Energies have no zero-point terms. Each member has the fastest of its searched reactions, by transition-state theory at 250 °C and 10 Pa, so the sort can change along the series. A product can fall back until its by-product leaves, or until a further step uses it up, which is assumed to take a second. An H atom that splits off an arriving molecule on a metal is assumed not to return. The layer is one packing in a small periodic cell, on an ideal slab, and a missing molecule repeats in every cell. A real layer has a range of gaps, and boundaries and dirt, and can spread aside to make room. A co-reactant can also change it, as by hydrolysing a silane's remaining ligands. So these numbers don't say whether a real film grows. No barrier in a layer has been checked against a measurement. Forty cases on layers were searched again, from another seed and with twice the effort. In r²SCAN+rVV10, 76 bound states moved by 0.06 eV on average (5% of the binding), and three were lower by 0.2 to 0.9 eV. 126 reactions' tops moved by 0.15 eV (13% of their mean distance from the gas's level): 12 were lower by 0.2 to 1.3 eV, and 14 higher by 0.2 to 1.0. So the fastest rate at 250 °C moved over a hundredfold on 17 of 75 faces. Both searches share their potentials and their rules for sites, and can miss the same path. These are calculated steps on ideal slabs, and no forecast of whether or where a film grows, even where the methods agree. A rule that we built on such steps called 22 of 50 published cases of selective deposition rightly (44%), where always saying “no selectivity” gets 25."], "members": [{"member": "amorphous Al₂O₃ with 7.2 OH per nm²", "note": "O–H* + WCl₅ → O–WCl₄* + HCl. Its top is a constrained structure, and no saddle. Somewhere on its path other bonds changed too, or an inhibitor was pushed up.", "r²SCAN+rVV10": 0.71, "rev-vdW-DF2": 0.91, "optB88-vdW": 0.57, "HSE06-D3(BJ)": 0.51}, {"member": "amorphous SiO₂ with 4.1 OH per nm²", "note": "O–[C₃H₉Si]* + WCl₅ → O–WCl₄* + [C₃H₉Si]Cl, where the inhibitor's group is in square brackets.", "r²SCAN+rVV10": 1.35, "rev-vdW-DF2": 1.45, "optB88-vdW": 1.14, "HSE06-D3(BJ)": 1.31}]}, {"quantity": "the whole precursor's adsorption energy on the layer with one molecule missing, in eV", "methods_and_checks": ["Plane-wave PAW DFT on slabs in the DFT code. Learned potentials proposed the structures, r²SCAN+rVV10 converged them, and any other method is a single point on those. Energies have no zero-point terms. Each member has the fastest of its searched reactions, by transition-state theory at 250 °C and 10 Pa, so the sort can change along the series. A product can fall back until its by-product leaves, or until a further step uses it up, which is assumed to take a second. An H atom that splits off an arriving molecule on a metal is assumed not to return. The layer is one packing in a small periodic cell, on an ideal slab, and a missing molecule repeats in every cell. A real layer has a range of gaps, and boundaries and dirt, and can spread aside to make room. A co-reactant can also change it, as by hydrolysing a silane's remaining ligands. So these numbers don't say whether a real film grows. No barrier in a layer has been checked against a measurement. Forty cases on layers were searched again, from another seed and with twice the effort. In r²SCAN+rVV10, 76 bound states moved by 0.06 eV on average (5% of the binding), and three were lower by 0.2 to 0.9 eV. 126 reactions' tops moved by 0.15 eV (13% of their mean distance from the gas's level): 12 were lower by 0.2 to 1.3 eV, and 14 higher by 0.2 to 1.0. So the fastest rate at 250 °C moved over a hundredfold on 17 of 75 faces. Both searches share their potentials and their rules for sites, and can miss the same path. These are calculated steps on ideal slabs, and no forecast of whether or where a film grows, even where the methods agree. A rule that we built on such steps called 22 of 50 published cases of selective deposition rightly (44%), where always saying “no selectivity” gets 25."], "members": [{"member": "amorphous Al₂O₃ with 7.2 OH per nm²", "r²SCAN+rVV10": -1.6, "rev-vdW-DF2": -1.36, "optB88-vdW": -1.69, "HSE06-D3(BJ)": -1.77}, {"member": "amorphous SiO₂ with 4.1 OH per nm²", "r²SCAN+rVV10": -0.86, "rev-vdW-DF2": -0.65, "optB88-vdW": -0.94, "HSE06-D3(BJ)": -0.98}]}, {"quantity": "the energy of the fastest reaction's top on the layer with one molecule missing, from the reactants, in eV", "methods_and_checks": ["Plane-wave PAW DFT on slabs in the DFT code. Learned potentials proposed the structures, r²SCAN+rVV10 converged them, and any other method is a single point on those. Energies have no zero-point terms. Each member has the fastest of its searched reactions, by transition-state theory at 250 °C and 10 Pa, so the sort can change along the series. A product can fall back until its by-product leaves, or until a further step uses it up, which is assumed to take a second. An H atom that splits off an arriving molecule on a metal is assumed not to return. The layer is one packing in a small periodic cell, on an ideal slab, and a missing molecule repeats in every cell. A real layer has a range of gaps, and boundaries and dirt, and can spread aside to make room. A co-reactant can also change it, as by hydrolysing a silane's remaining ligands. So these numbers don't say whether a real film grows. No barrier in a layer has been checked against a measurement. Forty cases on layers were searched again, from another seed and with twice the effort. In r²SCAN+rVV10, 76 bound states moved by 0.06 eV on average (5% of the binding), and three were lower by 0.2 to 0.9 eV. 126 reactions' tops moved by 0.15 eV (13% of their mean distance from the gas's level): 12 were lower by 0.2 to 1.3 eV, and 14 higher by 0.2 to 1.0. So the fastest rate at 250 °C moved over a hundredfold on 17 of 75 faces. Both searches share their potentials and their rules for sites, and can miss the same path. These are calculated steps on ideal slabs, and no forecast of whether or where a film grows, even where the methods agree. A rule that we built on such steps called 22 of 50 published cases of selective deposition rightly (44%), where always saying “no selectivity” gets 25."], "members": [{"member": "amorphous Al₂O₃ with 7.2 OH per nm²", "note": "O–H* + WCl₅ → O–WCl₄* + HCl. Somewhere on its path other bonds changed too, or an inhibitor was pushed up.", "r²SCAN+rVV10": -1.27, "rev-vdW-DF2": -1.19, "optB88-vdW": -1.51, "HSE06-D3(BJ)": -1.53}, {"member": "amorphous SiO₂ with 4.1 OH per nm²", "note": "O–H* + WCl₅ → O–WCl₄* + HCl. Its top is a constrained structure, and no saddle.", "r²SCAN+rVV10": -0.2, "rev-vdW-DF2": 0.09, "optB88-vdW": -0.19, "HSE06-D3(BJ)": -0.21}]}]}